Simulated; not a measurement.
{"material": "C222₁ Y₃TaO₇(100) on Pnma GeS(001)", "family": "junctions of semiconductors and insulators", "design": {"substrate": "GeS", "film": "Y3TaO7", "fit": 1}, "method": "One abrupt interface between two stoichiometric slabs in vacuum, at 0 K, with the film strained to the substrate. Indices are on the axes of each space group's standard setting. Each crystal was relaxed beforehand in r²SCAN+rVV10 in VASP. The learned potential PET-MAD ranked its faces and endings, and with D3 chose the arrangement, and but for magnetic metals and some other magnets set the film's thinning and inner displacements and each slab's far face, which DFT holds as they are. r²SCAN+rVV10 in our DFT code (PAW, 480 eV, dipole correction) relaxed up to 6 Å on each side of the interface, and the same atoms of each slab alone, for up to three pairs of endings. The values are those of the pair with the highest work of separation less the cost of its two cuts, which is the potential's less what the bare slabs gain in DFT. Band edges are those of the unstrained bulk crystals in HSE06, plus any spin–orbit shift from r²SCAN in VASP, lined up by the atoms' potentials in each slab's middle, and followed to the interface along any field there.", "check_against_measurements": {"summary": "The valence offsets were compared with published measurements on 103 pairs, whatever face was measured, and the conduction offsets on 40, many of them derived from measured gaps. They were 0.91 and 0.93 eV off (root mean square). Half of the valence offsets were within 0.38 eV, but 19 missed by over 1 eV, and the worst by 3.9 eV. Sorted afterwards, those with a face that is said to be made neutral by a partly filled plane, or with a warning of a field, did no better than predicting no change, and those with a gap of over 6 eV were about 1.2 eV off. The work and the dipole are unchecked. About a fifth of the library was added after this comparison: most of its magnets, ordered alloys and semimetals, every crystal of over 24 atoms, and those with Pr, Nd or a noble gas.", "properties": {"valence offset": {"bar": "missed, with a mean error in a change of 0.92 eV, against a bar of 0.35 and 1.76 for predicting no change", "least_change_taken_as_resolved": "0.95 eV"}, "conduction offset": {"bar": "missed, with a mean error in a change of 0.70 eV, against a bar of 0.35 and 1.42 for predicting no change", "least_change_taken_as_resolved": "0.95 eV"}}}, "warnings": ["Nothing tests how far the two crystals would react in time, or whether this interface could be grown. Other faces, endings or oxygen contents can give very different values."], "caution": "Some of these results are doubtful; see the notes after them.", "substrate": {"formula": "GeS", "space_group": "Pnma", "lattice_lengths_A": [10.519, 3.602, 4.409], "face": "(001)", "cells_in_the_ending": 1, "outer_planes_before_relaxing": "Ge, S₂ at 1.6 Å, Ge at 2.2 Å", "on_the_relaxed_bare_face": "each element's outermost atom lies at a depth of 0.0 Å for Ge and 1.2 Å for S", "hse06_gap_eV": 1.69, "r2scan_rvv10_gap_without_spin_orbit_coupling_eV": 1.3, "spin_orbit_coupling_included": true, "bare_ionisation_energy_eV": 5.13, "bare_electron_affinity_eV": 3.45}, "film": {"formula": "Y3TaO7", "space_group": "C222_1", "lattice_lengths_A": [7.451, 10.467, 7.424], "face": "(100)", "cells_in_the_ending": 1, "outer_planes_before_relaxing": "YO, YO at 0.6 Å, O₂ at 0.8 Å, YTa₂O₆ at 2.2 Å (the cut goes through a plane of Y₂O₄, and leaves it partly filled, with YO)", "on_the_relaxed_bare_face": "each element's outermost atom lies at a depth of 0.0 Å for O, 0.4 Å for Y and 2.1 Å for Ta", "note": "The lattice lengths are the unstrained crystal's, and the bare levels the strained film's.", "hse06_gap_eV": 5.07, "r2scan_rvv10_gap_without_spin_orbit_coupling_eV": 4.06, "spin_orbit_coupling_included": true, "bare_ionisation_energy_eV": 5.85, "bare_electron_affinity_eV": 0.78}, "fit": "1 cell of Y₃TaO₇(100) on 2 of GeS(001), with [001] along [010], in 75.8 Å² and 190 atoms; the film is strained by +0.5% and −3.0% in the plane and +1.4% along its normal", "values": {"valence_offset_eV": -3.13, "conduction_offset_eV": 0.25, "work_of_separation_J_per_m2": 1.08, "shortest_distance_across_A": 1.85, "interface_dipole_eV": -2.41, "alignment": "straddling (type I), with the lower conduction edge in GeS and the higher valence edge in GeS"}, "standard_errors": {}, "definitions": {"valence_offset_eV": "The film's valence edge less the substrate's.", "conduction_offset_eV": "The film's conduction edge less the substrate's.", "work_of_separation_J_per_m2": "The energy to part the interface into two relaxed slabs, with the film still strained.", "shortest_distance_across_A": "The shortest distance between an atom of the substrate and one of the film.", "interface_dipole_eV": "How far joining raises the film's levels against the substrate's, from where a common vacuum level puts them."}, "search": ["the learned potential PET-MAD, with D3's dispersion, relaxed 32 placings of 2 pairs of endings, and has a work of separation of 1.13 J/m² for this one", "GeS ends, before relaxing and in one cell of its face, in Ge, S₂ at 1.6 Å, Ge at 2.2 Å", "Y₃TaO₇ ends, before relaxing and in one cell of its face, in YO, YO at 0.6 Å, O₂ at 0.8 Å, YTa₂O₆ at 2.2 Å (the cut goes through a plane of Y₂O₄, and leaves it partly filled, with YO)", "Y₃TaO₇ is chiral, and the search may have laid it in either hand"], "other_endings": ["in the same DFT with Y₃TaO₇ ending in Y₂, O₄ at 0.5 Å, YTa₂O₆ at 2.0 Å, Y at 2.2 Å (the cut goes through a plane of Y₄O₂, and leaves it partly filled, with Y₂), which ranks 0.31 J/m² behind: valence offset −3.35 eV, conduction offset +0.03 eV, dipole −2.86 eV and work of separation 0.94 J/m², with a bare ionisation energy of 5.62 eV for Y₃TaO₇ and O–Ge nearest across (its joined cell's furthest atom, of Ge, moved 3.15 Å; less sure, for a rearranged joined cell, a rearranged bare slab and the start of a reaction or of mixing)"], "bonding": "shortest distance across 1.85 Å (O–Ge, the film's atom first); contacts within 1.17 times their covalent radii and 0.7 Å of both atoms' shortest: O–Ge 5.3 per nm² at 1.85–1.97 Å, Y–S 6.6 per nm² at 2.76–2.91 Å, Y–Ge 1.3 per nm² at 3.14 Å", "structure": {"cell_A": [[7.204, 0.0, 0.0], [0.0, 10.519, 0.0], [0.0, 0.0, 56.0]], "symbols": "Ge S S Ge Ge S S Ge Ge S S Ge Ge S S Ge Ge S S Ge Ge S S Ge Ge S S Ge Ge S S Ge Ge S S Ge Ge S S Ge Ge S S Ge Ge S S Ge Ge S S Ge Ge S S Ge Ge S S Ge Ge S S Ge Ge S S Ge Ge S S Ge Ge S S Ge Ge S S Ge O Y Y O O O Y Ta O O O O O O Ta Y O O O O Y Y Y Y O O O O Y Ta O O O O O O Ta Y O O O O Y Y Y Y O O O O Y Ta O O O O O O Ta Y O O O O Y Y Y Y O O O O Y Ta O O O O O O Ta Y O O O O Y Y Y Y O O O O Y Ta O O O O O O Ta Y O O O Y Y O", "substrate_atoms": 80, "positions_from_the_learned_potential_A": [[2.71, 0.47, 6.85], [0.91, 1.48, 8.12], [2.7, 8.92, 8.13], [0.9, 3.92, 8.61], [0.9, 9.25, 9.73], [2.7, 3.63, 10.19], [0.9, 6.89, 10.31], [2.71, 1.26, 10.91], [2.7, 6.58, 11.9], [0.91, 1.61, 12.5], [2.7, 8.92, 12.61], [0.9, 3.96, 13.16], [0.9, 9.22, 14.21], [2.7, 3.66, 14.75], [0.9, 6.85, 14.81], [2.7, 1.3, 15.36], [2.7, 6.56, 16.41], [0.9, 1.59, 16.96], [2.7, 8.92, 17.02], [0.9, 3.96, 17.57], [0.9, 9.22, 18.61], [2.7, 3.66, 19.16], [0.9, 6.85, 19.22], [2.7, 1.3, 19.77], [2.7, 6.56, 20.82], [0.9, 1.59, 21.37], [2.7, 8.92, 21.43], [0.9, 3.96, 21.98], [0.9, 9.22, 23.02], [2.72, 3.68, 23.56], [0.82, 6.88, 23.71], [2.83, 1.29, 24.05], [2.56, 6.77, 25.4], [0.98, 1.55, 25.55], [2.58, 9.12, 25.67], [1.14, 3.62, 26.94], [0.99, 9.99, 27.06], [3.0, 2.88, 28.29], [1.48, 8.47, 29.42], [3.42, 5.88, 30.42], [6.31, 0.47, 6.85], [4.51, 1.48, 8.12], [6.31, 8.92, 8.13], [4.5, 3.92, 8.61], [4.5, 9.25, 9.73], [6.3, 3.63, 10.19], [4.5, 6.89, 10.31], [6.31, 1.26, 10.91], [6.31, 6.58, 11.9], [4.51, 1.61, 12.5], [6.3, 8.92, 12.61], [4.5, 3.96, 13.16], [4.5, 9.22, 14.21], [6.3, 3.66, 14.75], [4.5, 6.85, 14.81], [6.3, 1.3, 15.36], [6.3, 6.56, 16.41], [4.5, 1.59, 16.96], [6.3, 8.92, 17.02], [4.5, 3.96, 17.57], [4.5, 9.22, 18.61], [6.3, 3.66, 19.16], [4.5, 6.85, 19.22], [6.3, 1.3, 19.77], [6.3, 6.56, 20.82], [4.5, 1.59, 21.37], [6.3, 8.92, 21.43], [4.5, 3.96, 21.98], [4.5, 9.22, 23.02], [6.31, 3.66, 23.56], [4.45, 6.92, 23.84], [6.29, 1.28, 24.07], [6.29, 6.58, 25.4], [4.58, 1.46, 25.71], [6.27, 8.89, 26.29], [4.76, 3.58, 26.87], [4.51, 8.92, 28.07], [6.59, 2.82, 28.22], [5.18, 6.87, 29.12], [0.39, 6.38, 29.93], [1.86, 9.75, 49.15], [0.13, 0.46, 48.84], [3.43, 0.77, 48.73], [5.53, 1.81, 48.67], [1.58, 1.93, 48.57], [2.77, 4.52, 48.1], [1.83, 8.46, 47.22], [1.92, 3.32, 47.15], [0.05, 7.15, 47.07], [3.84, 9.96, 47.2], [7.19, 3.76, 47.27], [3.61, 2.22, 46.99], [7.12, 9.94, 47.04], [3.54, 7.26, 46.77], [5.46, 2.95, 46.99], [5.41, 8.35, 46.63], [5.04, 4.5, 45.99], [5.74, 1.84, 45.56], [1.89, 4.4, 45.49], [1.64, 1.8, 45.48], [7.14, 5.59, 45.53], [3.61, 0.65, 45.27], [3.5, 5.9, 45.08], [0.12, 0.3, 44.98], [5.61, 7.02, 44.78], [5.2, 9.65, 44.77], [1.4, 6.94, 44.51], [2.1, 9.56, 44.8], [1.77, 3.1, 43.55], [1.8, 8.32, 43.27], [0.0, 1.6, 43.27], [3.61, 4.52, 43.27], [0.0, 9.1, 43.27], [3.61, 7.55, 43.27], [0.0, 4.43, 43.27], [3.61, 1.69, 43.27], [5.41, 8.32, 43.26], [5.41, 3.06, 43.03], [5.07, 9.64, 41.9], [5.75, 7.0, 41.9], [1.99, 9.6, 41.72], [1.62, 7.04, 41.72], [7.14, 0.25, 41.51], [3.67, 5.88, 41.52], [3.54, 0.61, 41.24], [0.07, 5.51, 41.24], [5.59, 1.78, 41.03], [5.22, 4.34, 41.04], [1.47, 1.74, 40.86], [2.15, 4.39, 40.85], [1.8, 8.32, 39.73], [1.8, 3.06, 39.5], [0.0, 6.86, 39.49], [3.61, 9.78, 39.49], [0.0, 3.84, 39.49], [3.61, 2.29, 39.49], [0.0, 9.69, 39.49], [3.61, 6.95, 39.49], [5.41, 3.06, 39.49], [5.41, 8.32, 39.25], [5.07, 4.38, 38.12], [5.75, 1.74, 38.13], [1.99, 4.34, 37.94], [1.62, 1.78, 37.95], [7.14, 5.51, 37.74], [3.67, 0.62, 37.74], [3.54, 5.87, 37.47], [0.07, 0.25, 37.47], [5.59, 7.04, 37.26], [5.22, 9.6, 37.26], [1.47, 7.0, 37.08], [2.15, 9.64, 37.08], [1.8, 3.06, 35.95], [1.8, 8.32, 35.74], [7.15, 1.61, 35.76], [3.54, 4.56, 35.65], [0.01, 9.12, 35.71], [3.61, 7.56, 35.68], [0.08, 4.49, 35.65], [3.64, 1.71, 35.74], [5.42, 8.32, 35.72], [5.43, 3.12, 35.54], [5.07, 9.67, 34.36], [5.8, 7.03, 34.33], [1.98, 9.69, 34.17], [1.61, 7.11, 34.11], [7.08, 0.27, 34.01], [3.72, 5.93, 33.93], [3.59, 0.65, 33.76], [0.1, 5.57, 33.57], [5.58, 1.87, 33.55], [5.33, 4.4, 33.61], [1.49, 1.92, 33.65], [2.21, 4.59, 32.95], [1.79, 8.49, 32.2], [1.71, 2.93, 32.14], [0.02, 6.96, 31.7], [3.57, 9.93, 31.82], [0.02, 3.83, 31.85], [3.56, 2.31, 32.05], [7.13, 9.84, 31.95], [3.66, 7.08, 31.94], [5.38, 3.2, 32.02], [5.38, 8.5, 31.49], [4.59, 4.59, 31.04], [5.68, 1.77, 30.76], [1.55, 1.66, 30.69], [3.72, 0.9, 30.21], [7.19, 0.42, 29.85], [5.28, 9.85, 29.61]], "relaxed_positions_A": [[2.71, 0.47, 6.85], [0.91, 1.48, 8.12], [2.7, 8.92, 8.13], [0.9, 3.92, 8.61], [0.9, 9.25, 9.73], [2.7, 3.63, 10.19], [0.9, 6.89, 10.31], [2.71, 1.26, 10.91], [2.7, 6.58, 11.9], [0.91, 1.61, 12.5], [2.7, 8.92, 12.61], [0.9, 3.96, 13.16], [0.9, 9.22, 14.21], [2.7, 3.66, 14.75], [0.9, 6.85, 14.81], [2.7, 1.3, 15.36], [2.7, 6.56, 16.41], [0.9, 1.59, 16.96], [2.7, 8.92, 17.02], [0.9, 3.96, 17.57], [0.9, 9.22, 18.61], [2.7, 3.66, 19.16], [0.9, 6.85, 19.22], [2.7, 1.3, 19.77], [2.7, 6.56, 20.82], [0.9, 1.59, 21.37], [2.7, 8.92, 21.43], [0.9, 3.96, 21.98], [0.9, 9.22, 23.02], [2.72, 3.67, 23.58], [0.82, 6.86, 23.68], [2.84, 1.28, 24.0], [2.56, 6.76, 25.38], [0.97, 1.53, 25.51], [2.61, 9.11, 25.63], [1.13, 3.57, 26.9], [1.0, 10.02, 26.97], [2.98, 2.83, 28.29], [1.51, 8.5, 29.44], [3.41, 5.88, 30.39], [6.31, 0.47, 6.85], [4.51, 1.48, 8.12], [6.31, 8.92, 8.13], [4.5, 3.92, 8.61], [4.5, 9.25, 9.73], [6.3, 3.63, 10.19], [4.5, 6.89, 10.31], [6.31, 1.26, 10.91], [6.31, 6.58, 11.9], [4.51, 1.61, 12.5], [6.3, 8.92, 12.61], [4.5, 3.96, 13.16], [4.5, 9.22, 14.21], [6.3, 3.66, 14.75], [4.5, 6.85, 14.81], [6.3, 1.3, 15.36], [6.3, 6.56, 16.41], [4.5, 1.59, 16.96], [6.3, 8.92, 17.02], [4.5, 3.96, 17.57], [4.5, 9.22, 18.61], [6.3, 3.66, 19.16], [4.5, 6.85, 19.22], [6.3, 1.3, 19.77], [6.3, 6.56, 20.82], [4.5, 1.59, 21.37], [6.3, 8.92, 21.43], [4.5, 3.96, 21.98], [4.5, 9.22, 23.02], [6.31, 3.68, 23.58], [4.45, 6.89, 23.82], [6.27, 1.3, 24.0], [6.3, 6.57, 25.36], [4.58, 1.46, 25.66], [6.27, 8.91, 26.25], [4.74, 3.55, 26.84], [4.49, 8.97, 28.02], [6.58, 2.78, 28.21], [5.14, 6.86, 29.07], [0.43, 6.39, 29.9], [1.85, 9.75, 49.14], [0.12, 0.46, 48.83], [3.42, 0.77, 48.72], [5.52, 1.81, 48.67], [1.56, 1.93, 48.56], [2.76, 4.52, 48.09], [1.82, 8.46, 47.21], [1.91, 3.32, 47.14], [0.04, 7.15, 47.07], [3.83, 9.96, 47.2], [7.18, 3.76, 47.26], [3.6, 2.22, 46.99], [7.11, 9.94, 47.03], [3.53, 7.26, 46.76], [5.45, 2.96, 46.98], [5.4, 8.35, 46.62], [5.03, 4.5, 45.98], [5.73, 1.85, 45.55], [1.88, 4.4, 45.48], [1.63, 1.8, 45.48], [7.13, 5.59, 45.53], [3.6, 0.66, 45.26], [3.49, 5.9, 45.07], [0.11, 0.3, 44.97], [5.6, 7.02, 44.77], [5.19, 9.65, 44.76], [1.39, 6.94, 44.5], [2.09, 9.56, 44.79], [1.76, 3.1, 43.54], [1.79, 8.32, 43.27], [-0.01, 1.61, 43.26], [3.6, 4.52, 43.26], [-0.01, 9.1, 43.26], [3.6, 7.55, 43.26], [-0.01, 4.44, 43.26], [3.6, 1.69, 43.26], [5.4, 8.32, 43.26], [5.4, 3.06, 43.02], [5.06, 9.65, 41.89], [5.74, 7.0, 41.89], [1.98, 9.6, 41.71], [1.61, 7.04, 41.72], [7.13, 0.25, 41.51], [3.66, 5.88, 41.51], [3.53, 0.61, 41.24], [0.06, 5.51, 41.24], [5.58, 1.79, 41.03], [5.21, 4.34, 41.03], [1.46, 1.74, 40.85], [2.14, 4.39, 40.85], [1.79, 8.32, 39.72], [1.79, 3.06, 39.49], [-0.01, 6.87, 39.48], [3.6, 9.78, 39.48], [-0.01, 3.84, 39.49], [3.6, 2.29, 39.48], [-0.01, 9.7, 39.48], [3.6, 6.95, 39.48], [5.4, 3.07, 39.48], [5.4, 8.32, 39.24], [5.06, 4.39, 38.12], [5.74, 1.75, 38.12], [1.98, 4.34, 37.94], [1.61, 1.78, 37.94], [7.13, 5.51, 37.73], [3.66, 0.62, 37.73], [3.53, 5.87, 37.46], [0.06, 0.25, 37.46], [5.58, 7.04, 37.25], [5.21, 9.6, 37.25], [1.46, 7.0, 37.07], [2.14, 9.65, 37.07], [1.79, 3.06, 35.95], [1.79, 8.33, 35.71], [7.15, 1.61, 35.76], [3.54, 4.57, 35.66], [-0.01, 9.1, 35.7], [3.6, 7.55, 35.67], [0.06, 4.49, 35.65], [3.62, 1.72, 35.74], [5.4, 8.32, 35.7], [5.42, 3.12, 35.5], [5.03, 9.7, 34.4], [5.79, 7.04, 34.32], [1.97, 9.69, 34.18], [1.59, 7.11, 34.11], [7.06, 0.27, 34.0], [3.7, 5.92, 33.92], [3.58, 0.67, 33.74], [0.08, 5.56, 33.53], [5.56, 1.87, 33.54], [5.31, 4.4, 33.59], [1.48, 1.91, 33.64], [2.18, 4.57, 32.99], [1.77, 8.5, 32.19], [1.69, 2.92, 32.12], [0.0, 6.94, 31.68], [3.57, 9.93, 31.83], [0.0, 3.81, 31.84], [3.55, 2.33, 32.04], [7.11, 9.82, 31.97], [3.65, 7.06, 31.93], [5.36, 3.2, 31.98], [5.37, 8.48, 31.43], [4.58, 4.59, 31.01], [5.67, 1.74, 30.77], [1.54, 1.62, 30.72], [3.7, 0.88, 30.19], [7.19, 0.42, 29.8], [5.29, 9.85, 29.59]], "largest_force_eV_per_A": 0.033}, "notes_on_the_results": {"warnings": ["Y₃TaO₇'s bare levels, and so the dipole, are those of its partly filled plane, and may be far from a real surface's. So may the line-up, where the crystals hardly bond.", "The joined cell has rearranged, moving an atom of S in GeS by 2.2 Å, and another search could end elsewhere.", "The crystals have begun to react or mix, and the values include that. These atoms have lost at least half of their shortest bonds to their own crystal, and are bonded to the other: 1 Ge of GeS (from S to O).", "Alone, the slab of Y₃TaO₇ has rearranged, moving an atom of O by 1.6 Å. Its bare levels are that slab's, and the work is measured against it."]}, "run_times": ["structure search with the learned potential PET-MAD and D3 (190 atoms): 748 s on 16 vCPUs (AMD EPYC).", "r²SCAN+rVV10 potentials and edges of a bulk crystal in our DFT code, 2 runs (8 to 22 atoms): 6 to 15 s each on 16 vCPUs (AMD EPYC, Intel Xeon).", "HSE06 band edges of a bulk crystal in our DFT code (8 atoms): 6 s on 16 vCPUs (AMD EPYC).", "HSE06 band edges of a bulk crystal in our DFT code (22 atoms): 13 s on 60 vCPUs (AMD EPYC).", "r²SCAN+rVV10 relaxation of a slab in our DFT code, 5 runs (80 to 190 atoms): 102 to 830 s each on 16 vCPUs (Intel Xeon).", "r²SCAN+rVV10 single point of a slab in our DFT code, 5 runs (80 to 190 atoms): 57 to 682 s each on 16 vCPUs (Intel Xeon)."]}